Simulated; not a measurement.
{"material": "P-3m1 PtTe₂(0001) on P-42₁m BaSe₃(101)", "family": "metals on semiconductors and insulators", "design": {"substrate": "BaSe3", "film": "PtTe2", "fit": 1}, "method": "One abrupt interface between two stoichiometric slabs in vacuum, at 0 K, with the film strained to the substrate. Indices are on the axes of each space group's standard setting. Each crystal was relaxed beforehand in r²SCAN+rVV10 in VASP. The learned potential PET-MAD ranked its faces and endings, and with D3 chose the arrangement, and but for magnetic metals and some other magnets set the film's thinning and inner displacements and each slab's far face, which DFT holds as they are. r²SCAN+rVV10 in our DFT code (PAW, 480 eV, dipole correction) relaxed up to 6 Å on each side of the interface, and the same atoms of each slab alone, for up to three pairs of endings. The values are those of the pair with the highest work of separation less the cost of its two cuts, which is the potential's less what the bare slabs gain in DFT. Band edges are those of the unstrained bulk crystals in HSE06, plus any spin–orbit shift from r²SCAN in VASP, lined up by the atoms' potentials in each slab's middle, and followed to the interface along any field there.", "check_against_measurements": {"summary": "The barriers were compared with published measurements on 249 pairs, whatever face was measured and with a pair's two barriers related by its measured gap, and were 0.45 eV off for electrons and 0.53 for holes (root mean square), with the largest misses on wide gaps. Their differences between two substrates under one metal beat predicting none, though for electrons only narrowly without the gaps of over 5 eV, but those between two metals on one substrate didn't: they were 0.44 eV off against 0.38, though 70% of those measured at 0.2 eV or more had the right sign. The works were compared with those of 62 pairs, mostly from liquid drops on ceramics or glass and then raised by 28% (the median by which the solid metals' calculated surface energies exceed their liquids' measured surface tensions), and were 0.76 J/m² too high on average, most of all on nitrides, SiC and diamond, and their differences were worse than predicting none (1.04 against 0.54 J/m²). The dipole is unchecked. Where two metals' barriers were calculated to differ by 0.65 eV or more, the measured difference was typically a third of that, so a ranking of metals is the calculation's, and may not hold in real contacts. The 25 electron barriers that were calculated at 0.6 eV or less, with 1.5 eV or more for holes, were 0.5 eV too low on average. About a fifth of the library was added after this comparison: most of its magnets, ordered alloys and semimetals, every crystal of over 24 atoms, and those with Pr, Nd or a noble gas. Eleven electron barriers with those metals, seven of them Cr's, were then 0.77 eV off, or 0.43 without Cr on BN, which was 2.2 eV too low. Three more were stopped unfinished.", "properties": {"electron barrier": {"bar": "missed, with an error in a change of substrate of 0.63 eV, against a bar of 0.40 and 1.31 for predicting no change", "least_change_taken_as_resolved": "0.65 eV"}, "hole barrier": {"bar": "missed, with an error in a change of substrate of 0.80 eV, against a bar of 0.40 and 1.71 for predicting no change", "least_change_taken_as_resolved": "0.8 eV"}}, "failed": {"a barrier's change between two metals on one substrate": "an error of 0.44 eV, against a bar of 0.40 and 0.38 for predicting no change", "work of separation": "an error in a change of 1.04 J/m², against a bar of 0.45 and 0.54 for predicting no change"}}, "known_limit": "Against measurements of liquid metals on crystals with a gap, this method's works of separation did worse than predicting no change. They are those of ideal, clean faces, and can be many times the measured ones, above all on diamond, SiC and nitrides.", "warnings": ["Nothing tests how far the two crystals would react in time, or whether this interface could be grown. Other faces, endings or oxygen contents can give very different values."], "substrate": {"formula": "BaSe3", "space_group": "P-42_1m", "lattice_lengths_A": [7.308, 7.308, 4.229], "face": "(101)", "cells_in_the_ending": 1, "outer_planes_before_relaxing": "Se, Ba at 0.6 Å, Se₂ at 1.3 Å, Se₂ at 1.8 Å", "on_the_relaxed_bare_face": "each element's outermost atom lies at a depth of 0.0 Å for Se and 0.9 Å for Ba", "hse06_gap_eV": 1.86, "r2scan_rvv10_gap_without_spin_orbit_coupling_eV": 1.33, "spin_orbit_coupling_included": true, "bare_ionisation_energy_eV": 5.14, "bare_electron_affinity_eV": 3.29}, "film": {"formula": "PtTe2", "space_group": "P-3m1", "lattice_lengths_A": [4.042, 4.042, 5.304], "face": "(0001)", "cells_in_the_ending": 1, "outer_planes_before_relaxing": "Te, Pt at 1.4 Å, Te at 2.7 Å", "on_the_relaxed_bare_face": "each element's outermost atom lies at a depth of 0.0 Å for Te and 1.3 Å for Pt", "note": "The lattice lengths are the unstrained crystal's, and the bare levels the strained film's.", "bare_work_function_eV": 4.61}, "fit": "4 cells of PtTe₂(0001) on 1 of BaSe₃(101), with [1-100] along [010], in 61.7 Å² and 92 atoms; the film is strained by +4.4% and +4.4% in the plane and −6.2% along its normal", "values": {"electron_barrier_eV": 0.86, "hole_barrier_eV": 1.0, "work_of_separation_J_per_m2": 0.43, "shortest_distance_across_A": 3.11, "interface_dipole_eV": 0.46}, "standard_errors": {}, "definitions": {"electron_barrier_eV": "The substrate's conduction edge less the Fermi level.", "hole_barrier_eV": "The Fermi level less the substrate's valence edge.", "work_of_separation_J_per_m2": "The energy to part the interface into two relaxed slabs, with the film still strained.", "shortest_distance_across_A": "The shortest distance between an atom of the substrate and one of the film.", "interface_dipole_eV": "How far joining raises the film's levels against the substrate's, from where a common vacuum level puts them."}, "search": ["the learned potential PET-MAD, with D3's dispersion, relaxed 32 placings, and has a work of separation of 0.42 J/m² for this one", "BaSe₃ ends, before relaxing and in one cell of its face, in Se, Ba at 0.6 Å, Se₂ at 1.3 Å, Se₂ at 1.8 Å", "PtTe₂ ends, before relaxing and in one cell of its face, in Te, Pt at 1.4 Å, Te at 2.7 Å"], "other_endings": [], "bonding": "shortest distance across 3.11 Å (Te–Se, the film's atom first); contacts within 1.17 times their covalent radii and 0.7 Å of both atoms' shortest: Te–Ba 3.2 per nm² at 3.58–3.68 Å", "structure": {"cell_A": [[7.308, 0.0, 0.0], [0.0, 8.443, 0.0], [0.0, 0.0, 53.76]], "symbols": "Se Ba Se Se Se Se Ba Se Se Ba Se Se Se Se Ba Se Se Ba Se Se Se Se Ba Se Se Ba Se Se Se Se Ba Se Se Ba Se Se Se Se Ba Se Se Ba Se Se Se Se Ba Se Se Ba Se Se Se Se Ba Se Te Pt Te Te Pt Te Te Pt Te Te Pt Te Te Pt Te Te Pt Te Te Pt Te Te Pt Te Te Pt Te Te Pt Te Te Pt Te Te Pt Te", "substrate_atoms": 56, "positions_from_the_learned_potential_A": [[5.03, 3.91, 6.95], [3.7, 1.1, 7.9], [0.08, 0.68, 8.3], [2.34, 6.42, 8.33], [5.89, 7.32, 8.67], [3.75, 4.55, 8.83], [7.25, 4.4, 9.42], [1.4, 1.34, 10.17], [5.09, 1.93, 10.72], [3.64, 7.37, 11.32], [7.3, 7.07, 11.97], [2.25, 4.38, 12.08], [5.91, 5.19, 12.4], [3.65, 2.51, 12.53], [0.0, 2.15, 13.15], [1.4, 7.61, 13.8], [5.05, 8.29, 14.33], [3.65, 5.31, 14.98], [0.0, 4.95, 15.61], [2.26, 2.27, 15.73], [5.91, 3.07, 16.06], [3.65, 0.39, 16.19], [0.0, 0.03, 16.81], [1.4, 5.49, 17.46], [5.05, 6.17, 17.99], [3.65, 3.19, 18.64], [0.0, 2.83, 19.27], [2.26, 0.15, 19.39], [5.91, 0.95, 19.72], [3.65, 6.72, 19.85], [0.0, 6.35, 20.47], [1.4, 3.37, 21.12], [5.05, 4.06, 21.65], [3.65, 1.07, 22.3], [0.0, 0.71, 22.93], [2.26, 6.48, 23.05], [5.91, 7.28, 23.38], [3.65, 4.6, 23.51], [0.0, 4.24, 24.13], [1.4, 1.25, 24.78], [5.05, 1.94, 25.31], [3.65, 7.4, 25.96], [0.0, 7.04, 26.59], [2.24, 4.38, 26.72], [5.89, 5.15, 27.01], [3.63, 2.49, 27.14], [7.29, 2.15, 27.8], [1.42, 7.6, 28.43], [5.03, 8.24, 28.95], [3.66, 5.17, 29.61], [0.02, 4.97, 30.13], [2.22, 2.25, 30.45], [5.93, 3.17, 30.81], [3.66, 0.4, 30.8], [7.26, 0.05, 31.3], [1.4, 5.67, 31.97], [0.96, 1.54, 46.81], [7.05, 7.87, 45.53], [2.18, 7.87, 44.26], [0.96, 1.55, 41.75], [7.05, 7.88, 40.48], [2.18, 7.88, 39.21], [0.97, 1.56, 36.71], [7.06, 7.87, 35.43], [2.2, 7.92, 34.17], [0.96, 5.76, 46.81], [7.05, 3.65, 45.53], [2.18, 3.65, 44.26], [0.96, 5.77, 41.75], [7.05, 3.66, 40.48], [2.18, 3.66, 39.21], [0.97, 5.75, 36.7], [7.06, 3.66, 35.42], [2.2, 3.61, 34.16], [4.61, 3.65, 46.81], [3.39, 1.54, 45.53], [5.83, 1.54, 44.26], [4.62, 3.66, 41.75], [3.4, 1.55, 40.48], [5.84, 1.54, 39.21], [4.61, 3.68, 36.71], [3.4, 1.54, 35.49], [5.81, 1.55, 34.2], [4.61, 7.87, 46.81], [3.39, 5.76, 45.53], [5.83, 5.76, 44.26], [4.62, 7.88, 41.75], [3.4, 5.77, 40.48], [5.84, 5.77, 39.21], [4.66, 7.81, 36.74], [3.4, 5.75, 35.41], [5.83, 5.77, 34.12]], "relaxed_positions_A": [[5.03, 3.91, 6.95], [3.7, 1.1, 7.9], [0.08, 0.68, 8.3], [2.34, 6.42, 8.33], [5.89, 7.32, 8.67], [3.75, 4.55, 8.83], [7.25, 4.4, 9.42], [1.4, 1.34, 10.17], [5.09, 1.93, 10.72], [3.64, 7.37, 11.32], [7.3, 7.07, 11.97], [2.25, 4.38, 12.08], [5.91, 5.19, 12.4], [3.65, 2.51, 12.53], [0.0, 2.15, 13.15], [1.4, 7.61, 13.8], [5.05, 8.29, 14.33], [3.65, 5.31, 14.98], [0.0, 4.95, 15.61], [2.26, 2.27, 15.73], [5.91, 3.07, 16.06], [3.65, 0.39, 16.19], [0.0, 0.03, 16.81], [1.4, 5.49, 17.46], [5.05, 6.17, 17.99], [3.65, 3.19, 18.64], [0.0, 2.83, 19.27], [2.26, 0.15, 19.39], [5.91, 0.95, 19.72], [3.65, 6.72, 19.85], [0.0, 6.35, 20.47], [1.4, 3.37, 21.12], [5.05, 4.06, 21.65], [3.65, 1.07, 22.3], [0.0, 0.71, 22.93], [2.26, 6.48, 23.05], [5.91, 7.28, 23.38], [3.65, 4.6, 23.51], [0.0, 4.24, 24.13], [1.4, 1.25, 24.78], [5.05, 1.94, 25.31], [3.65, 7.4, 25.96], [0.0, 7.04, 26.59], [2.26, 4.36, 26.73], [5.9, 5.16, 27.02], [3.64, 2.47, 27.16], [7.3, 2.14, 27.82], [1.41, 7.58, 28.43], [5.03, 8.23, 28.95], [3.65, 5.17, 29.64], [0.0, 4.98, 30.11], [2.24, 2.22, 30.46], [5.95, 3.15, 30.77], [3.67, 0.36, 30.82], [7.27, 0.03, 31.33], [1.37, 5.65, 31.97], [0.99, 1.54, 46.78], [7.08, 7.87, 45.5], [2.21, 7.87, 44.22], [1.0, 1.55, 41.71], [7.09, 7.88, 40.44], [2.22, 7.88, 39.17], [0.98, 1.56, 36.72], [7.06, 7.88, 35.44], [2.22, 7.93, 34.18], [0.99, 5.76, 46.78], [7.08, 3.65, 45.5], [2.21, 3.65, 44.22], [1.0, 5.77, 41.71], [7.09, 3.66, 40.44], [2.22, 3.66, 39.17], [0.98, 5.76, 36.71], [7.07, 3.67, 35.43], [2.19, 3.62, 34.17], [4.65, 3.65, 46.78], [3.43, 1.54, 45.5], [5.87, 1.54, 44.22], [4.65, 3.66, 41.71], [3.43, 1.55, 40.44], [5.87, 1.55, 39.17], [4.62, 3.68, 36.73], [3.41, 1.55, 35.53], [5.81, 1.56, 34.21], [4.65, 7.87, 46.78], [3.43, 5.76, 45.5], [5.87, 5.76, 44.22], [4.65, 7.88, 41.71], [3.43, 5.77, 40.44], [5.87, 5.77, 39.17], [4.67, 7.83, 36.76], [3.41, 5.75, 35.45], [5.8, 5.78, 34.12]], "largest_force_eV_per_A": 0.028}, "run_times": ["structure search with the learned potential PET-MAD and D3 (92 atoms): 186 s on 16 vCPUs (AMD EPYC).", "r²SCAN+rVV10 potentials and edges of a bulk crystal in our DFT code (8 atoms): 6 s on 16 vCPUs (AMD EPYC).", "HSE06 band edges of a bulk crystal in our DFT code (8 atoms): 23 s on 16 vCPUs (AMD EPYC).", "r²SCAN+rVV10 relaxation of a slab in our DFT code, 3 runs (36 to 92 atoms): 33 to 185 s each on 16 vCPUs (AMD EPYC, Intel Xeon).", "r²SCAN+rVV10 single point of a slab in our DFT code, 3 runs (36 to 92 atoms): 55 to 277 s each on 16 vCPUs (Intel Xeon)."]}